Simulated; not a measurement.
{"reaction": "Nb((CH3)3CN)(N(CH3)2)3 + BH3 → NbH(BH2NC(CH3)3)(N(CH3)2)3", "what": "Addition in the gas: the B–H bond of BH3 adds across Nb=(CH3)3CN, with H going to Nb.", "abbreviations": {"(CH3)3CN": "tert-butylimido, bound by N"}, "about": "One reaction of two uncharged molecules in the gas. The first is a precursor for atomic layer or chemical vapour deposition, a fragment of one or the product of its earlier exchanges, and the other a co-reactant, etchant, by-product or radical that it may meet. Such reactions run where doses overlap, and are only analogues of those on a surface. The reaction was listed by rule, so the same pair may react faster in another way, and its molecules may never have been made. Each is taken as a monomer, though some, such as BH3 and many of Al's, dimerise. Formulas show which atoms are joined, and no multiple bonds.", "method": {"program": "PySCF 2.15.1, in Gaussian basis sets with density fitting. Elements beyond Kr have scalar-relativistic core potentials, and lighter ones no relativity.", "search": "The learned potential OrbMol-v2 searched each molecule's shapes, conformers and spins. It sought the path from random guesses with the bonds half made, and by drawing the free molecules together, and followed each saddle down on both sides. Isomers of one complex are taken to interconvert freely.", "structures": "The lowest few forms of each molecule and the lowest path's saddles were relaxed in ωB97X-D3(BJ), in def2-TZVP with def2-SVP on C and H. So were that path's intermediates, and the reactants' complex and the deepest one where the potential binds them by over 34 kJ/mol, in one whole spin. That functional also gave the harmonic vibrations (by finite differences), the dipoles, the Mayer bond orders and the Hirshfeld charges, whose free atoms are spherical, spin-restricted Hartree–Fock ones.", "energies": "Single points on those structures in def2-TZVPD, with no counterpoise correction. ωB97M-V is the main method, and each molecule has the spin that is lowest in it. Open shells are unrestricted, and so is a singlet saddle, pair's complex or molecule with a partly filled d shell, where ωB97X-D3(BJ) finds that lower. Those states were tested for stability only in that functional, from which the others start. The d⁰ molecules of Cr, Ru and Os were tested too, unless a doubt says otherwise, but are taken as open shells only where all four functionals prefer that by 8 kJ/mol or more, since exact exchange favours it. Other singlet molecules are restricted and untested. r²SCAN has no exact exchange, and usually puts barriers too low. Spin–orbit coupling is left out, but for the levels of free O, OH and halogen atoms, which are from separate first-order PBE0 runs in our DFT code.", "thermal_terms": "Ideal gases at 1 bar, of rigid rotors with unscaled harmonic vibrations, each in one conformer. The entropy of modes under about 100 cm⁻¹ is damped by Grimme's formula. All the methods share these terms.", "rates": "Transition-state theory from the free reactants over each saddle, with Eckart's tunnelling. That is in series with their meeting, as hard spheres 5 Å across, and with the products' parting, by detailed balance with such a meeting (or for a single product, with its falling apart at kT/h). They're forward rates, in the limit of high pressure, with any complex in a steady state. An error of 10 kJ/mol changes one eightfold at 300 °C. The shared entropies' error can be tenfold too, and isn't in the spread."}, "known_errors": ["Against measurements on small molecules, ωB97M-V missed three of our five marks. Its reaction enthalpies are off by 7 kJ/mol on average (8%) in 27 cases with no transition metal, which passed, and by 20 (24%) in 14 with one, which missed. Its 16 rates of abstraction are off threefold on average, which passed. Its 12 other rates are off twentyfold, and their changes between like cases by 106%, which missed. The worst are its only two of transition metals: Ti(NMe2)4 with NH3 is ten million times too slow, for no known reason, and Fe(CO)4 with H2, which changes spin, 20,000 times too fast. Its 20 activation energies are off by 7 kJ/mol (42%), which missed. In that order CCSD(T), which lacks that Ti case, is off by 6%, 16%, elevenfold, eightfold and 21%. Four more cases have no calculated rate. Nearly all the rates are of silanes and germanes, and none is of Mo, W, Ru, Rh or Ir, nor of an exchange between centres, a silylation, an addition to an oxo or a transfer of O.", "In 47 random cases with a rate, most of them small, a separate search from other random starts gave one over ten times higher in 1 (2%), by 300,000 times, and over ten times lower in 2.", "DFT refines only the potential's lowest saddle for a stage, unless that fails. "], "molecules": {"Nb((CH3)3CN)(N(CH3)2)3": {"spin": "singlet", "charges_e": ["Nb +0.78"], "dipole_D": 0.88, "symmetry_number": 3}, "BH3": {"spin": "singlet", "reacting_bonds": ["B–H 1.20 Å, order 0.98"], "charges_e": ["B +0.18"], "dipole_D": 0.0, "symmetry_number": 6}, "NbH(BH2NC(CH3)3)(N(CH3)2)3": {"spin": "singlet", "reacting_bonds": ["Nb–H 1.75 Å, order 0.97", "B–N 1.37 Å, order 1.34"], "charges_e": ["Nb +0.75", "B +0.09"], "dipole_D": 2.19, "symmetry_number": 1}}, "the_parted_bond_in_the_product": "B–H 3.15 Å, order 0.00", "reaction_enthalpy_at_298_K_kJ_mol": {"ωB97M-V": -117.9, "PW6B95-D3(BJ)": -120.3, "PBE0-D3(BJ)": -120.3, "r²SCAN-D4": -122.5, "range": "4.6 kJ/mol, 4% of their mean size", "signs": "agree"}, "of_which_zero_point_kJ_mol": 18.5, "reaction_entropy_at_298_K_J_mol_K": -175.2, "ωB97M-V_reaction_free_energy_at_1_bar_kJ_mol": {"100 °C": -52.8, "200 °C": -35.8, "300 °C": -19.0, "400 °C": -2.4}, "paths": [{"whole_spin": "singlet", "tries": 124, "path": "The lowest found. A lower one may exist.", "stages": [{"no_barrier": "On the potential the free reactants can fall together into an intermediate with both the old and the new bonds with no barrier. ωB97X-D3(BJ) single points at 20 places on that approach, from +10 to -177 kJ/mol over those molecules in their lowest spins, show none over 4 kJ/mol, though one between two of them wouldn't show, and that functional and basis tend to bind more than ωB97M-V does."}, {"saddle_between": "an intermediate with both the old and the new bonds and the product, by descents on the potential, whose saddle is like this one", "imaginary_mode_cm-1": "159i", "enthalpy_over_the_free_reactants_at_298_K_kJ_mol": {"ωB97M-V": -88.2, "PW6B95-D3(BJ)": -92.7, "PBE0-D3(BJ)": -97.1, "r²SCAN-D4": -98.1, "range": "9.9 kJ/mol, 11% of their mean size", "signs": "agree"}, "of_which_zero_point_kJ_mol": 14.0, "entropy_at_298_K_J_mol_K": -175.0, "parting": ["B–H 2.02 Å, order 0.15"], "forming": ["Nb–H 1.77 Å, order 0.82", "B–N 1.41 Å, order 1.24"], "other_bonds_between_the_two": ["Nb–B 2.45 Å, order 0.29", "Nb–H 2.30 Å, order 0.15"], "charge_on_the_first_reactants_atoms_e": 0.16, "structure_Å": "Nb 0.00 0.00 0.00; C -0.77 -2.08 -3.00; H 0.20 -1.56 -2.95; H -0.67 -2.91 -3.71; H -1.52 -1.37 -3.40; C -1.19 -2.58 -1.61; C -0.14 -3.56 -1.08; H -0.42 -3.90 -0.06; H 0.84 -3.08 -1.02; H -0.06 -4.45 -1.73; C -2.55 -3.30 -1.71; H -3.32 -2.64 -2.12; H -2.47 -4.19 -2.36; H -2.87 -3.63 -0.71; N -1.32 -1.45 -0.67; C 0.22 3.09 -0.78; H -0.53 2.83 -1.53; H -0.20 3.89 -0.13; H 1.10 3.54 -1.29; N 0.59 1.92 -0.01; C 1.63 2.25 0.96; H 1.92 1.36 1.54; H 2.53 2.65 0.46; H 1.28 3.02 1.68; C 2.42 -0.53 -1.49; H 3.37 0.01 -1.30; H 1.79 0.12 -2.11; H 2.65 -1.43 -2.09; N 1.74 -0.86 -0.25; C 2.53 -1.66 0.66; H 2.78 -2.65 0.23; H 1.99 -1.83 1.60; H 3.49 -1.15 0.91; C -0.69 -1.25 2.52; H -0.20 -2.04 1.92; H -1.76 -1.50 2.56; H -0.27 -1.29 3.54; N -0.47 0.05 1.91; C -1.15 1.12 2.62; H -2.24 0.96 2.63; H -0.95 2.08 2.13; H -0.81 1.17 3.67; B -2.26 -0.43 -0.85; H -3.12 -0.35 -1.68; H -0.74 0.78 -1.41; H -2.26 0.43 0.04"}], "lowest_complexes_found": [{"what": "the reactants' complex", "enthalpy_over_the_free_reactants_at_298_K_kJ_mol": {"ωB97M-V": -193.2, "PW6B95-D3(BJ)": -199.5, "PBE0-D3(BJ)": -204.3, "r²SCAN-D4": -197.8, "range": "11.1 kJ/mol, 6% of their mean size", "signs": "agree"}, "entropy_at_298_K_J_mol_K": -164.0, "parting": ["B–H 1.26 Å, order 0.77"], "forming": ["Nb–H 2.15 Å, order 0.19", "B–N 3.65 Å, order 0.00"], "other_bonds_between_the_two": ["Nb–B 2.42 Å, order 0.28", "Nb–H 2.38 Å, order 0.14", "N–B 1.55 Å, order 0.87"], "charge_on_the_first_reactants_atoms_e": 0.26}, {"what": "an intermediate with both the old and the new bonds", "enthalpy_over_the_free_reactants_at_298_K_kJ_mol": {"ωB97M-V": -159.9, "PW6B95-D3(BJ)": -165.6, "PBE0-D3(BJ)": -173.4, "r²SCAN-D4": -171.7, "range": "13.5 kJ/mol, 8% of their mean size", "signs": "agree"}, "entropy_at_298_K_J_mol_K": -162.4, "parting": ["B–H 1.26 Å, order 0.71"], "forming": ["Nb–H 2.12 Å, order 0.28", "B–N 1.56 Å, order 0.65"], "other_bonds_between_the_two": ["Nb–B 2.55 Å, order 0.18"], "charge_on_the_first_reactants_atoms_e": 0.35}]}], "rates": {"°C": [100, 200, 300, 400], "log10_rate_constant_cm3_per_molecule_and_s": {"ωB97M-V": [-9.2, -9.2, -9.1, -9.1], "PW6B95-D3(BJ)": [-9.2, -9.2, -9.1, -9.1], "PBE0-D3(BJ)": [-9.2, -9.2, -9.1, -9.1], "r²SCAN-D4": [-9.2, -9.2, -9.1, -9.1], "range": [0.0, 0.0, 0.0, 0.0]}, "ωB97M-V_log10_chance_per_collision": [0.0, 0.0, 0.0, 0.0], "ωB97M-V_limited_at_300_°C_by": "the reactants' meeting, so this is only a ceiling, and the need to line up can make the real rate far lower", "ωB97M-V_tunnelling_factor_at_the_highest_saddle": [1.0, 1.0, 1.0, 1.0]}, "doubts": ["A single product has to lose its energy in collisions, so at a reactor's low pressure the rate can be far lower, or the product may fall apart in another way.", "Some of these results are doubtful; see the notes after them."], "notes_on_the_results": {"doubts": ["In ωB97X-D3(BJ) NbH(BH2NC(CH3)3)(N(CH3)2)3 has a singlet form at least 24 kJ/mol lower, in which a new B–N bond has formed, so it may not last.", "On the potential the singlet saddle's descent towards the products stops in a strained form, about 31 kJ/mol over them. The way between the two wasn't sought, so the barrier may be higher.", "DFT didn't confirm the potential's lowest saddle for a stage of the singlet path, so the one given is from its next, which was up to 39 kJ/mol higher.", "Its highest saddle lies below the free reactants in electronic energy, where transition-state theory overstates the rate.", "At 100 °C and 1 bar a complex's free energy in ωB97M-V is 79 kJ/mol under both the free reactants' and the products'. So once collisions have cooled it the pair can be held there, and the products may come far more slowly than this rate, which counts only free reactants."]}, "run_times": ["search over shapes, conformers and spins, with the learned potential OrbMol-v2, 2 runs (42 to 46 atoms): 233 to 288 s each on 16 vCPUs (AMD EPYC).", "ωB97X-D3(BJ) relaxations and vibrations, and single points in four functionals, in PySCF, 2 runs (42 to 46 atoms): 8,097 to 13,957 s each on 32 vCPUs (AMD EPYC).", "search over shapes, conformers and spins, with the learned potential OrbMol-v2 (4 atoms): 12 s on 4 vCPUs (AMD EPYC).", "ωB97X-D3(BJ) relaxations and vibrations, and single points in four functionals, in PySCF (4 atoms): 14 s on 4 vCPUs (AMD EPYC).", "search for a reaction's path, with the learned potential OrbMol-v2 (46 atoms): 3,769 s on 16 vCPUs (AMD EPYC).", "ωB97X-D3(BJ) single points along a path, in PySCF (46 atoms): 1,012 s on 32 vCPUs (AMD EPYC).", "ωB97X-D3(BJ) saddle search and vibrations, and single points in four functionals, in PySCF (46 atoms): 33,808 s on 32 vCPUs (Intel Xeon).", "ωB97X-D3(BJ) relaxation of a complex, its vibrations, and single points in four functionals, in PySCF, 2 runs (46 atoms): 8,211 to 10,796 s each on 32 vCPUs (AMD EPYC)."]}